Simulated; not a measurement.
{"material": "R3m InSe(0001) on I4₁/a BaWO₄(101)", "family": "junctions of semiconductors and insulators", "design": {"substrate": "BaWO4", "film": "InSe R3m", "fit": 1}, "method": "One abrupt interface between two stoichiometric slabs in vacuum, at 0 K, with the film strained to the substrate. Indices are on the axes of each space group's standard setting. Each crystal was relaxed beforehand in r²SCAN+rVV10 in VASP. The learned potential PET-MAD ranked its faces and endings, and with D3 chose the arrangement, and but for magnetic metals and some other magnets set the film's thinning and inner displacements and each slab's far face, which DFT holds as they are. r²SCAN+rVV10 in our DFT code (PAW, 480 eV, dipole correction) relaxed up to 6 Å on each side of the interface, and the same atoms of each slab alone, for up to three pairs of endings. The values are those of the pair with the highest work of separation less the cost of its two cuts, which is the potential's less what the bare slabs gain in DFT. Band edges are those of the unstrained bulk crystals in HSE06, plus any spin–orbit shift from r²SCAN in VASP, lined up by the atoms' potentials in each slab's middle, and followed to the interface along any field there.", "check_against_measurements": {"summary": "The valence offsets were compared with published measurements on 103 pairs, whatever face was measured, and the conduction offsets on 40, many of them derived from measured gaps. They were 0.91 and 0.93 eV off (root mean square). Half of the valence offsets were within 0.38 eV, but 19 missed by over 1 eV, and the worst by 3.9 eV. Sorted afterwards, those with a face that is said to be made neutral by a partly filled plane, or with a warning of a field, did no better than predicting no change, and those with a gap of over 6 eV were about 1.2 eV off. The work and the dipole are unchecked. About a fifth of the library was added after this comparison: most of its magnets, ordered alloys and semimetals, every crystal of over 24 atoms, and those with Pr, Nd or a noble gas.", "properties": {"valence offset": {"bar": "missed, with a mean error in a change of 0.92 eV, against a bar of 0.35 and 1.76 for predicting no change", "least_change_taken_as_resolved": "0.95 eV"}, "conduction offset": {"bar": "missed, with a mean error in a change of 0.70 eV, against a bar of 0.35 and 1.42 for predicting no change", "least_change_taken_as_resolved": "0.95 eV"}}}, "known_limit": "Our DFT code often warns that a k-mesh, which is shifted off Γ, lacks the crystal's symmetry. For 107 bulk crystals with that warning, the HSE06 gaps were within 0.1 eV of VASP's. Its effect on the slabs is untested.", "warnings": ["Nothing tests how far the two crystals would react in time, or whether this interface could be grown. Other faces, endings or oxygen contents can give very different values."], "substrate": {"formula": "BaWO4", "space_group": "I4_1/a", "lattice_lengths_A": [5.609, 5.609, 12.56], "face": "(101)", "cells_in_the_ending": 1, "outer_planes_before_relaxing": "BaO, O at 0.5 Å, O at 1.0 Å, WO at 1.4 Å", "on_the_relaxed_bare_face": "each element's outermost atom lies at a depth of 0.0 Å for O, 0.1 Å for Ba and 1.1 Å for W", "hse06_gap_eV": 6.22, "r2scan_rvv10_gap_without_spin_orbit_coupling_eV": 5.19, "spin_orbit_coupling_included": true, "bare_ionisation_energy_eV": 6.63, "bare_electron_affinity_eV": 0.41}, "film": {"formula": "InSe", "space_group": "R3m", "lattice_lengths_A": [4.022, 4.022, 25.297], "face": "(0001)", "cells_in_the_ending": 1, "outer_planes_before_relaxing": "Se, In at 1.3 Å", "on_the_relaxed_bare_face": "each element's outermost atom lies at a depth of 0.0 Å for Se and 1.2 Å for In", "note": "The lattice lengths are the unstrained crystal's, and the bare levels the strained film's.", "hse06_gap_eV": 1.12, "r2scan_rvv10_gap_without_spin_orbit_coupling_eV": 0.8, "spin_orbit_coupling_included": true, "bare_ionisation_energy_eV": 5.7, "bare_electron_affinity_eV": 4.58}, "fit": "8 cells of InSe(0001) on 3 of BaWO₄(101), with [14-50] along [1-3-1], in 115.7 Å² and 240 atoms; the film is strained by +4.6% and −1.3% in the plane and −1.0% along its normal", "values": {"valence_offset_eV": 1.21, "conduction_offset_eV": -3.88, "work_of_separation_J_per_m2": 0.23, "shortest_distance_across_A": 3.12, "interface_dipole_eV": 0.28, "alignment": "straddling (type I), with the lower conduction edge in InSe and the higher valence edge in InSe"}, "standard_errors": {}, "definitions": {"valence_offset_eV": "The film's valence edge less the substrate's.", "conduction_offset_eV": "The film's conduction edge less the substrate's.", "work_of_separation_J_per_m2": "The energy to part the interface into two relaxed slabs, with the film still strained.", "shortest_distance_across_A": "The shortest distance between an atom of the substrate and one of the film.", "interface_dipole_eV": "How far joining raises the film's levels against the substrate's, from where a common vacuum level puts them."}, "search": ["the learned potential PET-MAD, with D3's dispersion, relaxed 32 placings, and has a work of separation of 0.28 J/m² for this one", "BaWO₄ ends, before relaxing and in one cell of its face, in BaO, O at 0.5 Å, O at 1.0 Å, WO at 1.4 Å", "InSe ends, before relaxing and in one cell of its face, in Se, In at 1.3 Å"], "other_endings": [], "bonding": "shortest distance across 3.12 Å (Se–O, the film's atom first); contacts within 1.17 times their covalent radii and 0.7 Å of both atoms' shortest: Se–Ba 4.3 per nm² at 3.52–3.76 Å", "structure": {"cell_A": [[8.414, 6.878, 0.0], [-8.414, 6.878, 0.0], [0.0, 0.0, 57.6]], "symbols": "Ba O O O W O O W O O O Ba Ba O O O W O O W O O O Ba Ba O O O W O O W O O O Ba Ba O O O W O O W O O O Ba Ba O O O W O O W O O O Ba Ba O O O W O O W O O O Ba Ba O O O W O O W O O O Ba Ba O O O W O O W O O O Ba Ba O O O W O O W O O O Ba Ba O O O W O O W O O O Ba Ba O O O W O O W O O O Ba Ba O O O W O O W O O O Ba Se In In Se Se In In Se Se In In Se Se In In Se Se In In Se Se In In Se Se In In Se Se In In Se Se In In Se Se In In Se Se In In Se Se In In Se Se In In Se Se In In Se Se In In Se Se In In Se Se In In Se Se In In Se Se In In Se Se In In Se Se In In Se Se In In Se Se In In Se Se In In Se", "substrate_atoms": 144, "positions_from_the_learned_potential_A": [[0.08, 8.66, 6.93], [-3.87, 6.6, 6.81], [0.62, 11.16, 7.15], [3.47, 9.98, 7.71], [0.04, 12.64, 7.91], [-1.36, 6.87, 8.18], [1.47, 8.56, 9.12], [2.8, 9.73, 9.32], [-3.53, 5.41, 9.5], [2.1, 11.19, 10.07], [-1.5, 9.12, 10.37], [0.0, 6.86, 10.59], [0.0, 10.91, 11.87], [1.51, 8.66, 12.09], [-7.7, 6.6, 12.38], [-4.89, 5.56, 12.84], [2.8, 8.04, 13.15], [-1.51, 9.24, 13.4], [1.51, 10.84, 14.19], [-5.61, 5.17, 14.43], [2.09, 7.65, 14.74], [-6.33, 6.61, 15.21], [-4.31, 4.55, 15.5], [0.0, 9.18, 15.72], [0.0, 13.19, 17.0], [1.51, 10.95, 17.21], [3.52, 8.88, 17.5], [0.72, 7.84, 17.97], [2.8, 10.33, 18.28], [-4.31, 4.65, 18.52], [-6.9, 6.25, 19.31], [0.0, 7.46, 19.56], [2.09, 9.94, 19.87], [-0.72, 8.9, 20.33], [-4.31, 6.84, 20.62], [0.0, 11.47, 20.84], [2.8, 8.63, 22.15], [-6.91, 6.38, 22.31], [-4.91, 4.3, 22.61], [0.71, 10.1, 23.18], [-5.61, 5.76, 23.37], [1.32, 6.93, 23.62], [-1.4, 8.61, 24.56], [-0.01, 9.74, 24.79], [-6.29, 5.49, 24.97], [-0.6, 11.21, 25.58], [1.18, 8.95, 25.84], [-2.91, 6.86, 25.83], [-5.53, 8.66, 6.93], [7.35, 6.6, 6.81], [3.43, 4.28, 7.15], [-2.14, 9.98, 7.71], [2.85, 5.77, 7.91], [-6.97, 6.87, 8.18], [-4.14, 8.56, 9.12], [-2.81, 9.73, 9.32], [-0.73, 12.29, 9.5], [4.91, 4.32, 10.07], [1.31, 2.25, 10.37], [-5.6, 6.86, 10.59], [2.8, 4.03, 11.87], [-4.1, 8.66, 12.09], [3.52, 6.6, 12.38], [6.33, 5.56, 12.84], [-2.8, 8.04, 13.15], [1.3, 2.37, 13.4], [4.31, 3.97, 14.19], [5.61, 5.17, 14.43], [-3.52, 7.65, 14.74], [4.89, 6.61, 15.21], [-1.51, 11.43, 15.5], [2.8, 2.3, 15.72], [2.8, 6.31, 17.0], [4.31, 4.07, 17.21], [-2.09, 8.88, 17.5], [-4.89, 7.84, 17.97], [-2.8, 10.33, 18.28], [-1.51, 11.53, 18.52], [4.31, 6.25, 19.31], [-5.61, 7.46, 19.56], [-3.52, 9.94, 19.87], [2.09, 2.02, 20.33], [6.9, 6.84, 20.62], [2.8, 4.59, 20.84], [-2.79, 8.63, 22.15], [4.31, 6.38, 22.33], [-2.1, 11.18, 22.62], [3.5, 3.19, 23.1], [5.61, 5.76, 23.39], [-4.28, 6.93, 23.59], [1.35, 1.73, 24.48], [2.73, 2.87, 24.69], [4.93, 5.46, 24.98], [2.13, 4.36, 25.43], [-4.53, 8.98, 25.79], [8.35, 6.84, 25.83], [5.69, 8.66, 6.93], [1.74, 6.6, 6.81], [-2.18, 4.28, 7.15], [0.66, 3.11, 7.71], [-2.76, 5.77, 7.91], [4.25, 6.87, 8.18], [-1.34, 1.68, 9.12], [-0.0, 2.86, 9.32], [2.08, 5.41, 9.5], [-0.7, 4.32, 10.07], [4.11, 9.12, 10.37], [5.61, 6.86, 10.59], [-2.8, 4.03, 11.87], [-1.3, 1.78, 12.09], [-2.09, 6.6, 12.38], [0.72, 5.56, 12.84], [0.0, 1.16, 13.15], [4.1, 9.24, 13.4], [-1.3, 3.97, 14.19], [0.0, 5.17, 14.43], [-0.72, 0.78, 14.74], [-0.72, 6.61, 15.21], [1.3, 4.55, 15.5], [-2.8, 2.3, 15.72], [-2.8, 6.31, 17.0], [-1.3, 4.07, 17.21], [0.72, 2.01, 17.5], [6.33, 7.84, 17.97], [0.0, 3.45, 18.28], [1.3, 4.65, 18.52], [-1.3, 6.25, 19.31], [5.61, 7.46, 19.56], [-0.72, 3.06, 19.87], [4.89, 8.9, 20.33], [1.3, 6.84, 20.62], [-2.8, 4.59, 20.84], [-0.01, 1.76, 22.14], [-1.29, 6.37, 22.34], [0.7, 4.29, 22.65], [-2.08, 3.21, 23.22], [-0.01, 5.75, 23.41], [6.94, 6.93, 23.61], [4.18, 8.62, 24.52], [-2.86, 2.86, 24.8], [-0.71, 5.5, 25.01], [-3.46, 4.34, 25.56], [-1.75, 2.05, 25.92], [2.77, 6.82, 25.83], [-4.15, 3.89, 50.79], [-2.05, 2.79, 49.55], [-2.05, 2.79, 46.76], [2.15, 7.33, 45.53], [-2.05, 2.76, 42.43], [4.26, 8.54, 41.2], [4.26, 8.52, 38.41], [-2.05, 2.74, 37.18], [4.26, 8.49, 34.09], [6.36, 7.39, 32.86], [0.06, 3.99, 30.07], [4.23, 8.49, 28.81], [-2.05, 7.33, 50.79], [0.06, 6.23, 49.55], [0.05, 6.23, 46.76], [-4.16, 3.89, 45.53], [0.05, 6.2, 42.43], [-2.05, 5.1, 41.2], [-2.05, 5.08, 38.41], [0.05, 6.18, 37.18], [-2.05, 5.05, 34.09], [0.05, 3.96, 32.87], [2.13, 7.43, 30.1], [-2.05, 5.07, 28.84], [0.06, 10.76, 50.79], [2.16, 9.67, 49.55], [2.15, 9.67, 46.76], [-2.05, 7.33, 45.53], [2.16, 9.64, 42.43], [0.05, 8.54, 41.2], [0.05, 8.52, 38.41], [2.15, 9.62, 37.18], [0.05, 8.49, 34.09], [2.15, 7.4, 32.88], [-4.19, 3.98, 30.02], [0.03, 8.48, 28.81], [-6.25, 7.33, 50.79], [-4.15, 6.23, 49.55], [-4.16, 6.23, 46.76], [0.05, 10.76, 45.53], [-4.15, 6.2, 42.43], [2.16, 11.98, 41.2], [2.15, 11.96, 38.41], [-4.16, 6.18, 37.18], [2.16, 11.93, 34.09], [-4.16, 3.95, 32.85], [-2.01, 7.39, 30.14], [2.14, 11.96, 28.75], [4.26, 3.89, 50.79], [-2.05, 9.67, 49.55], [-2.05, 9.67, 46.76], [-6.26, 7.33, 45.53], [-2.05, 9.64, 42.43], [-4.15, 8.54, 41.2], [-4.16, 8.52, 38.41], [-2.05, 9.62, 37.18], [-4.15, 8.49, 34.09], [-2.05, 7.39, 32.9], [0.04, 10.85, 30.01], [-4.11, 8.47, 28.9], [6.37, 7.33, 50.79], [0.06, 13.11, 49.55], [0.05, 13.11, 46.76], [4.26, 3.89, 45.53], [0.05, 13.08, 42.43], [-2.05, 11.98, 41.2], [-2.05, 11.96, 38.41], [0.05, 13.06, 37.18], [-2.05, 11.93, 34.09], [0.05, 10.83, 32.83], [-6.23, 7.36, 30.1], [-2.05, 11.97, 28.75], [0.06, 3.89, 50.79], [2.16, 2.79, 49.55], [2.15, 2.79, 46.76], [6.36, 7.33, 45.53], [2.16, 2.76, 42.43], [0.05, 1.66, 41.2], [0.05, 1.64, 38.41], [2.15, 2.74, 37.18], [0.05, 1.61, 34.09], [-6.26, 7.39, 32.88], [4.3, 3.98, 30.05], [0.08, 1.62, 28.89], [2.16, 7.33, 50.79], [4.27, 6.23, 49.55], [4.26, 6.23, 46.76], [0.05, 3.89, 45.53], [4.26, 6.2, 42.43], [2.16, 5.1, 41.2], [2.15, 5.08, 38.41], [4.26, 6.18, 37.18], [2.16, 5.05, 34.09], [4.27, 3.96, 32.86], [6.34, 7.39, 30.06], [2.17, 5.08, 28.86]], "relaxed_positions_A": [[0.08, 8.66, 6.93], [-3.87, 6.6, 6.81], [0.62, 11.16, 7.15], [3.47, 9.98, 7.71], [0.04, 12.64, 7.91], [-1.36, 6.87, 8.18], [1.47, 8.56, 9.12], [2.8, 9.73, 9.32], [-3.53, 5.41, 9.5], [2.1, 11.19, 10.07], [-1.5, 9.12, 10.37], [0.0, 6.86, 10.59], [0.0, 10.91, 11.87], [1.51, 8.66, 12.09], [-7.7, 6.6, 12.38], [-4.89, 5.56, 12.84], [2.8, 8.04, 13.15], [-1.51, 9.24, 13.4], [1.51, 10.84, 14.19], [-5.61, 5.17, 14.43], [2.09, 7.65, 14.74], [-6.33, 6.61, 15.21], [-4.31, 4.55, 15.5], [0.0, 9.18, 15.72], [0.0, 13.19, 17.0], [1.51, 10.95, 17.21], [3.52, 8.88, 17.5], [0.72, 7.84, 17.97], [2.8, 10.33, 18.28], [-4.31, 4.65, 18.52], [-6.9, 6.25, 19.31], [0.0, 7.46, 19.56], [2.09, 9.94, 19.87], [-0.72, 8.9, 20.33], [-4.31, 6.84, 20.62], [0.0, 11.47, 20.84], [2.8, 8.64, 22.11], [-6.94, 6.37, 22.34], [-4.9, 4.3, 22.63], [0.74, 10.12, 23.21], [-5.61, 5.76, 23.37], [1.3, 6.96, 23.59], [-1.37, 8.61, 24.54], [0.01, 9.73, 24.8], [-6.26, 5.5, 24.99], [-0.58, 11.18, 25.62], [1.19, 8.93, 25.86], [-2.88, 6.84, 25.74], [-5.53, 8.66, 6.93], [7.35, 6.6, 6.81], [3.43, 4.28, 7.15], [-2.14, 9.98, 7.71], [2.85, 5.77, 7.91], [-6.97, 6.87, 8.18], [-4.14, 8.56, 9.12], [-2.81, 9.73, 9.32], [-0.73, 12.29, 9.5], [4.91, 4.32, 10.07], [1.31, 2.25, 10.37], [-5.6, 6.86, 10.59], [2.8, 4.03, 11.87], [-4.1, 8.66, 12.09], [3.52, 6.6, 12.38], [6.33, 5.56, 12.84], [-2.8, 8.04, 13.15], [1.3, 2.37, 13.4], [4.31, 3.97, 14.19], [5.61, 5.17, 14.43], [-3.52, 7.65, 14.74], [4.89, 6.61, 15.21], [-1.51, 11.43, 15.5], [2.8, 2.3, 15.72], [2.8, 6.31, 17.0], [4.31, 4.07, 17.21], [-2.09, 8.88, 17.5], [-4.89, 7.84, 17.97], [-2.8, 10.33, 18.28], [-1.51, 11.53, 18.52], [4.31, 6.25, 19.31], [-5.61, 7.46, 19.56], [-3.52, 9.94, 19.87], [2.09, 2.02, 20.33], [6.9, 6.84, 20.62], [2.8, 4.59, 20.84], [-2.79, 8.64, 22.12], [4.28, 6.37, 22.36], [-2.09, 11.18, 22.64], [3.53, 3.21, 23.13], [5.61, 5.76, 23.39], [-4.29, 6.96, 23.57], [1.38, 1.72, 24.46], [2.75, 2.85, 24.7], [4.97, 5.47, 25.01], [2.15, 4.34, 25.46], [-4.52, 8.95, 25.8], [8.36, 6.83, 25.74], [5.69, 8.66, 6.93], [1.74, 6.6, 6.81], [-2.18, 4.28, 7.15], [0.66, 3.11, 7.71], [-2.76, 5.77, 7.91], [4.25, 6.87, 8.18], [-1.34, 1.68, 9.12], [-0.0, 2.86, 9.32], [2.08, 5.41, 9.5], [-0.7, 4.32, 10.07], [4.11, 9.12, 10.37], [5.61, 6.86, 10.59], [-2.8, 4.03, 11.87], [-1.3, 1.78, 12.09], [-2.09, 6.6, 12.38], [0.72, 5.56, 12.84], [0.0, 1.16, 13.15], [4.1, 9.24, 13.4], [-1.3, 3.97, 14.19], [0.0, 5.17, 14.43], [-0.72, 0.78, 14.74], [-0.72, 6.61, 15.21], [1.3, 4.55, 15.5], [-2.8, 2.3, 15.72], [-2.8, 6.31, 17.0], [-1.3, 4.07, 17.21], [0.72, 2.01, 17.5], [6.33, 7.84, 17.97], [0.0, 3.45, 18.28], [1.3, 4.65, 18.52], [-1.3, 6.25, 19.31], [5.61, 7.46, 19.56], [-0.72, 3.06, 19.87], [4.89, 8.9, 20.33], [1.3, 6.84, 20.62], [-2.8, 4.59, 20.84], [-0.01, 1.76, 22.1], [-1.33, 6.36, 22.37], [0.71, 4.3, 22.66], [-2.04, 3.23, 23.26], [-0.01, 5.75, 23.41], [6.92, 6.96, 23.59], [4.2, 8.62, 24.49], [-2.84, 2.85, 24.82], [-0.67, 5.49, 25.03], [-3.45, 4.32, 25.6], [-1.74, 2.02, 25.94], [2.77, 6.81, 25.74], [-4.15, 3.87, 50.74], [-2.04, 2.78, 49.5], [-2.05, 2.78, 46.7], [2.15, 7.31, 45.47], [-2.05, 2.75, 42.38], [4.26, 8.52, 41.15], [4.26, 8.51, 38.36], [-2.05, 2.73, 37.13], [4.26, 8.48, 34.04], [6.36, 7.38, 32.8], [0.05, 3.97, 30.02], [4.24, 8.47, 28.77], [-2.04, 7.31, 50.74], [0.06, 6.21, 49.5], [0.05, 6.22, 46.7], [-4.16, 3.87, 45.47], [0.05, 6.18, 42.38], [-2.05, 5.09, 41.15], [-2.05, 5.07, 38.36], [0.05, 6.17, 37.13], [-2.05, 5.04, 34.04], [0.05, 3.94, 32.81], [2.14, 7.4, 30.05], [-2.05, 5.05, 28.79], [0.06, 10.75, 50.74], [2.16, 9.65, 49.5], [2.15, 9.65, 46.7], [-2.05, 7.31, 45.47], [2.16, 9.62, 42.38], [0.06, 8.52, 41.15], [0.05, 8.51, 38.36], [2.15, 9.6, 37.13], [0.05, 8.48, 34.04], [2.16, 7.38, 32.83], [-4.18, 3.96, 29.97], [0.03, 8.45, 28.79], [-6.25, 7.31, 50.74], [-4.15, 6.21, 49.5], [-4.16, 6.22, 46.7], [0.05, 10.75, 45.47], [-4.15, 6.18, 42.38], [2.16, 11.96, 41.15], [2.15, 11.95, 38.36], [-4.16, 6.17, 37.13], [2.16, 11.92, 34.04], [-4.16, 3.94, 32.79], [-2.03, 7.37, 30.09], [2.14, 11.93, 28.72], [4.27, 3.87, 50.74], [-2.04, 9.65, 49.5], [-2.05, 9.65, 46.7], [-6.26, 7.31, 45.47], [-2.05, 9.62, 42.38], [-4.15, 8.52, 41.15], [-4.16, 8.51, 38.36], [-2.05, 9.6, 37.13], [-4.15, 8.48, 34.04], [-2.05, 7.38, 32.84], [0.05, 10.82, 29.96], [-4.13, 8.45, 28.86], [6.37, 7.31, 50.74], [0.06, 13.09, 49.5], [0.05, 13.09, 46.7], [4.26, 3.87, 45.47], [0.05, 13.06, 42.38], [-2.05, 11.96, 41.15], [-2.05, 11.95, 38.36], [0.05, 13.04, 37.13], [-2.05, 11.92, 34.04], [0.05, 10.82, 32.78], [-6.24, 7.34, 30.05], [-2.05, 11.94, 28.72], [0.06, 3.87, 50.74], [2.16, 2.78, 49.5], [2.15, 2.78, 46.7], [6.36, 7.31, 45.47], [2.16, 2.75, 42.38], [0.06, 1.65, 41.15], [0.05, 1.63, 38.36], [2.15, 2.73, 37.13], [0.05, 1.6, 34.04], [-6.25, 7.37, 32.82], [4.3, 3.96, 30.0], [0.08, 1.6, 28.85], [2.16, 7.31, 50.74], [4.27, 6.21, 49.5], [4.26, 6.22, 46.7], [0.05, 3.87, 45.47], [4.26, 6.18, 42.38], [2.16, 5.09, 41.15], [2.15, 5.07, 38.36], [4.26, 6.17, 37.13], [2.16, 5.04, 34.04], [4.27, 3.94, 32.8], [6.35, 7.37, 30.01], [2.17, 5.05, 28.82]], "largest_force_eV_per_A": 0.071}, "run_times": ["structure search with the learned potential PET-MAD and D3 (240 atoms): 723 s on 16 vCPUs (AMD EPYC).", "r²SCAN+rVV10 potentials and edges of a bulk crystal in our DFT code, 2 runs (4 to 12 atoms): 6 to 8 s each on 16 vCPUs (AMD EPYC, Intel Xeon).", "HSE06 band edges of a bulk crystal in our DFT code, 2 runs (4 to 12 atoms): 13 to 25 s each on 16 vCPUs (AMD EPYC, Intel Xeon).", "r²SCAN+rVV10 relaxation of a slab in our DFT code, 3 runs (96 to 240 atoms): 63 to 1,815 s each on 16 vCPUs (AMD EPYC).", "r²SCAN+rVV10 single point of a slab in our DFT code, 3 runs (96 to 240 atoms): 65 to 451 s each on 16 vCPUs (AMD EPYC, Intel Xeon)."]}